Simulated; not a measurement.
{"formula": "LaCu2AlGe", "space_group": "P4/nmm", "property": "Bader charges", "method": {"name": "r²SCAN, with Bader's analysis of the density", "program": "our DFT code", "known_error": "In our tests on over 100 crystals, our DFT code's and VASP's mean charges of an element differed by 0.01 e in the median, and by about 0.3 e at most, in perchlorates, where our DFT code's match a calculation with all the electrons."}, "notes": ["Sites are numbered by element in the order of the structure's list, and are given only where an element's atoms differ by 0.05 e or more.", "A Bader charge is not an oxidation state: in a salt it's usually smaller, and in an alloy it also counts how the atoms share the space.", "Our own script averages the atoms' charges, and gives any maximum of the density on a bond between two like atoms of a non-metal or metalloid to those atoms.", "Electrons between the atoms, as in an electride, count as an atom's unless the density has a maximum there."], "values": {"mean_charges_e": {"La": 1.52, "Cu": -0.94, "Al": 1.02, "Ge": -0.66}, "charges_of_unlike_sites_e": {"Cu1": -0.19, "Cu2": -1.69}, "mean_basin_volumes_Å3": {"La": 21.5, "Cu": 18.7, "Al": 12.4, "Ge": 20.1}}, "structure": {"origin_choice": 2, "cell": {"a": 4.206, "c": 10.324}, "sites": [["La", "2c", 0.25, 0.25, 0.2386], ["Cu", "2a", 0.75, 0.25, 0], ["Cu", "2c", 0.25, 0.25, 0.6335], ["Al", "2b", 0.75, 0.25, 0.5], ["Ge", "2c", 0.25, 0.25, 0.871]], "relaxed_in": "r²SCAN", "starting_structure": "a guess, made by putting other elements into a known structure and scaling its cell"}, "ground_state": {"method": "r²SCAN", "program": "our DFT code", "energy_above_hull_meV_per_atom": 22, "magnetic_order": "none"}, "run_times": {"this_property": ["Our DFT code, r²SCAN single point with Bader charges (10 atoms, 486 k-points): 45 s on 4 vCPUs (AMD EPYC)."]}}